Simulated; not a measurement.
{"formula": "La5In3S", "space_group": "P-1", "property": "orbital make-up of the electronic states", "method": {"name": "r²SCAN, with Löwdin's projections of the states", "program": "our DFT code", "known_error": "In our tests on 61 crystals, our DFT code and VASP agreed within 0.05 eV on a centre and 1 point on a share nine times in ten, but another choice of orbitals often changes a share by 10 to 60% of itself, and typically moves a centre by 0.1 eV, or by 0.3 for an early metal's d and 0.7 for a metal's p."}, "notes": ["Our DFT code projects the states on free atoms' orbitals, made orthogonal by Löwdin's method, and our own script averages over energy, so counts and shares are approximate.", "A shell's centre is the mean energy of the middle 80% of its filled states, over all its element's atoms, and its marks are the means around their 10% and 90% points. Its count includes its share of the bonds, so a formally empty shell has one too.", "Energies are from the Fermi level, and states are counted down to −12 eV, or −17 for La 5d, In 5s, In 5p and S 3p. A shell may have gaps between its marks, so its centre is a mean and needn't be a level. Weight in a distant band can pull a mark far out, and the centre too.", "Densities of states are of both spins, and are converged to about 5%, except beside narrow peaks and in dips. Those at the Fermi level are averaged over about 0.1 eV, so beside a steep edge they take in its tail.", "The rest of the states lies in shells that aren't named, such as most elements' outer s, or in no orbital, as between the atoms. Most metals' empty p shells aren't projected on, so their neighbours' counts and shares take in part of that weight.", "The d shell of La is wide enough to take in part of the neighbours' states, so its weight in the filled states and at the Fermi level can be too high.", "The f shell of La is empty in the free atom, so its count is mixed in from other states, and its weight in the filled states and at the Fermi level depends much on the projection.", "These states are calculated without spin–orbit coupling, which would split In 5p."], "caution": "The crystal's structure or ground state is in some doubt; see the notes after the results.", "structure": {"cell": {"a": 6.794, "b": 9.763, "c": 9.792, "alpha": 119.91, "beta": 90.85, "gamma": 91.63}, "sites": [["La", "2i", 0.0163, 0.3141, 0.6775], ["La", "2i", 0.2397, 0.7558, 0.0007], ["La", "2i", 0.2448, 0.9961, 0.754], ["La", "2i", 0.2644, 0.2445, 0.241], ["La", "2i", 0.4844, 0.3492, 0.6488], ["In", "2i", 0.1935, 0.5993, 0.5931], ["In", "2i", 0.2886, 0.9913, 0.3958], ["In", "2i", 0.2922, 0.403, 1.0017], ["S", "1a", 0, 0, 0], ["S", "1d", 0.5, 0, 0]], "relaxed_in": "r²SCAN", "starting_structure": "a guess, made by putting other elements into another crystal's structure, and relaxing or resizing it with learned potentials"}, "values": {"filled_shells": {"La 5d": {"electrons_per_atom": 2.1, "centre_eV": -1.7, "lower_mark_eV": -5.3, "upper_mark_eV": -0.2}, "La 4f": {"electrons_per_atom": 0.1, "centre_eV": -1.27, "lower_mark_eV": -4.4, "upper_mark_eV": -0.1}, "In 5s": {"electrons_per_atom": 1.2, "centre_eV": -5.13, "lower_mark_eV": -6.0, "upper_mark_eV": -3.8}, "In 5p": {"electrons_per_atom": 2.2, "centre_eV": -1.11, "lower_mark_eV": -2.7, "upper_mark_eV": -0.3}, "S 3p": {"electrons_per_atom": 4.4, "centre_eV": -4.31, "lower_mark_eV": -5.1, "upper_mark_eV": -3.1}}, "states_at_the_fermi_level_per_eV_per_atom": 0.83, "mean_states_per_eV_per_atom_in_ranges_from_the_fermi_level": {"−1.5 to 0 eV": 0.91, "−0.3 to 0 eV": 0.88, "0 to 0.3 eV": 0.87, "0 to 1.5 eV": 0.94}, "shares_at_the_fermi_level_percent": {"La 5d": 62, "In 5p": 24, "La 4f": 6, "In 5s": 1, "S 3p": 1, "the rest": 6}, "states_at_the_fermi_level_per_eV_per_atom_of_its_element": {"La 5d": 0.93, "La 4f": 0.096, "In 5s": 0.027, "In 5p": 0.6, "S 3p": 0.052}}, "ground_state": {"method": "r²SCAN", "program": "our DFT code", "energy_above_hull_meV_per_atom": 14, "magnetic_order": "ferromagnetic", "kind_of_order_is_decided_in_this_method": false}, "notes_on_the_results": {"notes": ["Within 1.5 eV of the Fermi level the density of states, per eV and atom and averaged over about 0.1 eV, is highest (1.48) at the upper end of that range. Within 1.5 eV of the Fermi level it is lowest (0.70) at −1.45 eV.", "The remaining notes are on the crystal's structure and ground state.", "The magnetic order is undecided, since the lowest states are too close to rank with confidence. DFT often gives a metal weak moments that the real one lacks, so this one's may not be real."]}, "run_times": {"this_property": ["Our DFT code, r²SCAN single point with density of states, 2 runs (18 atoms, 640-point k-mesh for the density of states, spin-polarised): 9.2 min (150 k-points) and 42 min (392 k-points) on 16 vCPUs (AMD EPYC)."]}}